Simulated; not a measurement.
{"subject": "Segregation of Re to the Σ9 (221)[1-10] symmetric tilt boundary of Mo (bcc)", "series": ["Guests at the Σ9 (221)[1-10] symmetric tilt boundary of Mo (bcc), in which the guest changes", "Re at the grain boundaries of Mo (bcc), in which the boundary changes", "Re at the Σ9 (221)[1-10] symmetric tilt boundary of bcc metals, in which the host changes"], "method": "Plane-wave PAW r²SCAN, at a cutoff of 450 eV, with no spin–orbit coupling, zero-point energy or entropy. The periodic cell has 144 sites and one guest for every 0.89 nm² of the boundary, 9.5 Å from its images. Its size is fixed, and its second boundary, whose atoms are held, is 12.9 Å away. The learned potential PET-MAD proposed forms at the boundary from 30 starts. r²SCAN relaxed 7 of those forms, mostly the likeliest to be lowest. The perfect crystal, in a cell of 128 sites, was searched likewise. The starts had the guest both on sites and in holes, and an atom that it replaces goes to the perfect crystal. A guest beside a vacancy wasn't tried, and a large one may lie lower there. Relaxations ran to 0.015 eV/Å, looser than the program's default, on 4 k-points with a Gaussian smearing of 0.25 eV. Each energy is a single point on 26 k-points, at a smearing of 0.15 eV, with a search for lower electronic states, extrapolated to no smearing. In those the program solves a few k-points and interpolates to the rest, which isn't its default, and the search's trials take a coarser mesh. The other cells' meshes are about as dense. The other methods are such single points on r²SCAN's lowest structures, scaled to their own volume of Mo: PBEsol (330 eV, lengths × 0.9932) and RPBE (330 eV, lengths × 1.008). Neighbours are an element's atoms up to 1.25 times as far as its nearest. A segregation energy is a form's energy less that of the guest's lowest form in the perfect crystal, so a negative one means that the boundary binds it. Whether the guest would dissolve or precipitate isn't tested.", "known_errors": "In our tests on 14 cases in metals, twice the area moved the lowest segregation energy by 0.04 eV on average (6% of the mean size, and at most 0.20 eV), and the change in the work of separation by 0.05 eV on average (5% of the mean size, and at most 0.39 eV). Harder searches on other potentials found a form over 0.05 eV lower, in the bulk or at the boundary, in none of 40 random cases, and on the faces in 1 of 40.", "lab_check": "This sort missed its lab check, of segregation energies in metals. Differences between guests' enthalpies in one metal were off by 0.43 eV, or 139% of their measured size. The median of three of our higher-energy boundaries stood for a polycrystal. Ours is the lowest site's energy at 0 K, while a measurement is made hot, and averages over many sites.", "clean_boundary": {"method": "r²SCAN", "crystal": "bcc", "sigma": 9, "disorientation_deg": 38.94, "energy_J_m2": 2.258, "excess_volume_A": 0.25, "work_of_separation_J_m2": 4.32, "roomiest_hole_radius_A": 2.11, "roomiest_hole_radius_in_the_bulk_A": 1.76, "repeat_in_coincidence_cells": 1, "found_by": "A search of 2,427 trials on interatomic potentials, ranked by the learned PET-MAD, varied the grains' slide, the boundary's number of atoms and its repeat, at the crystal's composition. r²SCAN relaxed the lowest candidates, and this is the lowest of those that ended soundly, or the simplest that ties with it. Another form lies within 3% of its energy."}, "in_the_perfect_crystal": [{"form": "in place of Mo", "r²SCAN": {"site_without_the_guest": {"neighbours": "14 Mo at a mean 2.91 Å", "Voronoi_volume_A3": 15.6}, "guest_to_neighbours_A": {"Mo": [2.72, 2.72, 2.72, 2.73, 2.73, 2.73, 2.73, 2.73, 3.14, 3.14, 3.14, 3.14, 3.14, 3.14]}, "guest_Voronoi_volume_A3": 15.6, "largest_move_of_the_host_A": 0.01, "guest_Bader_charge_e": -0.83}}], "at_the_boundary": [{"form": "in place of Mo, 0.5 Å from the plane (the tightest site)", "such_places_per_nm2": 3.36, "r²SCAN": {"site_without_the_guest": {"neighbours": "10 Mo at a mean 2.74 Å", "Voronoi_volume_A3": 14.9}, "guest_to_neighbours_A": {"Mo": [2.43, 2.46, 2.58, 2.68, 2.68, 2.76, 2.91, 2.91, 2.91, 2.91]}, "guest_Voronoi_volume_A3": 14.7, "largest_move_of_the_host_A": 0.04, "guest_Bader_charge_e": -0.89, "segregation_energy_eV": -0.51}}, {"form": "in place of Mo, 0.8 Å from the plane", "such_places_per_nm2": 3.36, "r²SCAN": {"site_without_the_guest": {"neighbours": "11 Mo at a mean 2.83 Å", "Voronoi_volume_A3": 16.2}, "guest_to_neighbours_A": {"Mo": [2.57, 2.58, 2.61, 2.66, 2.67, 2.84, 2.95, 2.99, 2.99, 3.03, 3.03]}, "guest_Voronoi_volume_A3": 15.9, "largest_move_of_the_host_A": 0.06, "guest_Bader_charge_e": -0.82, "segregation_energy_eV": -0.45}}, {"form": "in place of Mo, 1.8 Å from the plane", "such_places_per_nm2": 3.36, "r²SCAN": {"site_without_the_guest": {"neighbours": "11 Mo at a mean 2.80 Å", "Voronoi_volume_A3": 15.4}, "guest_to_neighbours_A": {"Mo": [2.58, 2.58, 2.6, 2.68, 2.73, 2.73, 2.74, 2.74, 3.04, 3.04, 3.14]}, "guest_Voronoi_volume_A3": 15.2, "largest_move_of_the_host_A": 0.05, "guest_Bader_charge_e": -0.84, "segregation_energy_eV": -0.26}}, {"form": "in place of Mo, 2.2 Å from the plane", "such_places_per_nm2": 3.36, "r²SCAN": {"site_without_the_guest": {"neighbours": "11 Mo at a mean 2.83 Å", "Voronoi_volume_A3": 16.0}, "guest_to_neighbours_A": {"Mo": [2.59, 2.66, 2.66, 2.7, 2.71, 2.72, 2.72, 2.81, 3.13, 3.13, 3.13, 3.22]}, "guest_Voronoi_volume_A3": 15.7, "largest_move_of_the_host_A": 0.05, "guest_Bader_charge_e": -0.88, "segregation_energy_eV": -0.22}}, {"form": "in place of Mo, 2.7 Å from the plane", "such_places_per_nm2": 3.36, "r²SCAN": {"site_without_the_guest": {"neighbours": "13 Mo at a mean 2.90 Å", "Voronoi_volume_A3": 16.6}, "guest_to_neighbours_A": {"Mo": [2.69, 2.7, 2.72, 2.72, 2.72, 2.72, 2.74, 3.02, 3.02, 3.04, 3.13, 3.15, 3.15]}, "guest_Voronoi_volume_A3": 16.4, "largest_move_of_the_host_A": 0.03, "guest_Bader_charge_e": -0.71, "segregation_energy_eV": -0.11}}, {"form": "in place of Mo, 1.0 Å from the plane (the roomiest site)", "such_places_per_nm2": 3.36, "r²SCAN": {"site_without_the_guest": {"neighbours": "13 Mo at a mean 3.01 Å", "Voronoi_volume_A3": 18.6}, "guest_to_neighbours_A": {"Mo": [2.72, 2.72, 2.73, 2.73, 2.78, 2.79, 3.05, 3.11, 3.12, 3.16, 3.19, 3.19]}, "guest_Voronoi_volume_A3": 18.2, "largest_move_of_the_host_A": 0.05, "guest_Bader_charge_e": -0.64, "segregation_energy_eV": 0.19}}], "lowest_form": {"segregation_energy_eV": {"r²SCAN": -0.51, "PBEsol": -0.48, "RPBE": -0.49}, "agreement": "The methods agree on the sign. In r²SCAN, PBEsol and RPBE the boundary binds the guest. They span 0.03 eV, or 6% of the largest."}, "cohesion": {"method": "The cell is parted at the weakest cut that was found for the clean boundary (others may be as weak) by 13 Å of vacuum, with a dipole correction, and relaxed. The change in the work of separation is the guest's energy on the faces less that in its lowest form at the boundary (Rice and Wang's measure), so a positive one strengthens it and a negative one embrittles it. This is ideal brittle parting, with no plasticity, and it matters only as far as the guest gathers there. r²SCAN relaxed 4 of the potential's forms on the faces. Some places that would also draw an added Mo atom out of the perfect crystal aren't counted for an added guest.", "lab_check": "This sort passed its lab check, of the sign of a guest's effect on cohesion in metals. Most of those measurements are loose, and the size of the change is unchecked.", "with_the_guest_in_its_lowest_form_on_or_just_under_either_face": {"form": "in place of Mo, 1.4 Å beneath the outermost plane of a face", "r²SCAN": {"site_without_the_guest": {"neighbours": "11 Mo at a mean 2.85 Å"}, "guest_to_neighbours_A": {"Mo": [2.61, 2.66, 2.68, 2.68, 2.69, 2.69, 2.74, 3.08, 3.09, 3.11, 3.11]}, "guest_Voronoi_volume_A3": 19.0, "largest_move_of_the_host_A": 0.06, "guest_Bader_charge_e": -0.81, "change_in_work_function_eV": 0.02, "segregation_energy_eV": -0.19}, "change_in_work_of_separation_eV_per_guest": {"r²SCAN": 0.32, "PBEsol": 0.31, "RPBE": 0.3}, "at_this_coverage": {"r²SCAN": {"J_m2": 0.06, "percent_of_the_clean_work": 1.3}}, "agreement": "The methods agree on the sign. In r²SCAN, PBEsol and RPBE it raises the work of separation of the boundary. They span 0.02 eV, or 6% of the largest."}, "with_the_guest_left_where_that_cut_finds_it": {"form": "in place of Mo, in the outermost plane of a face", "r²SCAN": {"site_without_the_guest": {"neighbours": "6 Mo at a mean 2.73 Å"}, "guest_to_neighbours_A": {"Mo": [2.41, 2.64, 2.64, 2.64, 2.95, 2.95]}, "largest_move_of_the_host_A": 0.03, "guest_Bader_charge_e": -0.66, "change_in_work_function_eV": 0.13, "segregation_energy_eV": 0.24}, "change_in_work_of_separation_eV_per_guest": {"r²SCAN": 0.75, "PBEsol": 0.69, "RPBE": 0.67}, "at_this_coverage": {"r²SCAN": {"J_m2": 0.13, "percent_of_the_clean_work": 3.1}}, "agreement": "The methods agree on the sign. In r²SCAN, PBEsol and RPBE it raises the work of this parting, which isn't the easiest. They span 0.08 eV, or 11% of the largest."}}, "structure": {"about": "The lowest form at the boundary, relaxed in r²SCAN, in Å, from the guest outwards. The boundary is normal to z.", "cell": [[6.684, 6.684, 0.0], [-6.684, 6.684, 0.0], [0.0, 0.0, 25.712]], "atoms": "Re 0.00 0.00 0.00; Mo 0.00 0.66 -2.34; Mo 0.00 0.84 2.31; Mo 0.00 -2.25 1.26; Mo 2.21 1.51 0.01; Mo -2.22 1.51 0.01; Mo 0.00 -2.43 -1.31; Mo -2.21 -0.96 -1.62; Mo 2.22 -0.72 1.74; Mo 2.22 -0.95 -1.62; Mo -2.22 -0.72 1.74; Mo 0.00 3.02 0.43; Mo 0.00 -1.44 3.84; Mo -2.23 2.08 -2.75; Mo 2.23 2.08 -2.75; Mo 0.00 -1.64 -3.79; Mo 2.22 2.28 2.72; Mo -2.23 2.28 2.72; Mo 2.21 -3.65 0.43; Mo -2.22 -3.65 0.43; Mo 4.45 0.01 -0.01; Mo -4.45 0.01 -0.01; Mo 0.00 3.56 -3.23; Mo -2.23 -0.16 -4.31; Mo 2.23 -0.16 -4.31; Mo 2.23 0.06 4.34; Mo -2.23 0.06 4.34; Mo 2.22 -2.91 3.27; Mo -2.23 -2.91 3.27; Mo -2.23 4.24 -1.31; Mo 2.23 4.24 -1.31; Mo 0.00 3.77 3.27; Mo -2.22 -3.12 -3.23; Mo 2.22 -3.12 -3.23; Mo 0.00 1.34 -4.86; Mo -4.45 0.65 -2.33; Mo 4.46 0.65 -2.33; Mo 4.45 0.84 2.30; Mo -4.45 0.84 2.30; Mo 0.00 1.56 4.87; Mo 2.23 4.44 1.25; Mo -2.23 4.44 1.25; Mo 0.00 -5.15 0.02; Mo 0.00 -4.41 2.73; Mo 0.00 -4.61 -2.74; Mo 0.00 5.71 -1.63; Mo 4.45 -1.44 3.83; Mo -4.46 -1.44 3.83; Mo -4.45 -1.64 -3.79; Mo 4.45 -1.64 -3.79; Mo 0.00 5.95 1.74; Mo -2.23 2.81 -5.37; Mo 2.23 2.81 -5.37; Mo 0.00 -0.90 -6.41; Mo 0.00 -0.67 6.45; Mo 0.00 -3.65 5.39; Mo 2.23 3.04 5.39; Mo -2.23 3.04 5.39; Mo 0.00 -3.87 -5.37; Mo 2.23 -2.16 5.91; Mo -2.23 -2.16 5.91; Mo -4.46 1.33 -4.85; Mo 4.46 1.33 -4.85; Mo -2.23 -2.38 -5.89; Mo 2.23 -2.38 -5.89; Mo 4.45 1.55 4.86; Mo -4.46 1.55 4.86; Mo 0.00 4.31 -5.89; Mo 2.23 0.59 -6.95; Mo -2.23 0.59 -6.95; Mo 2.23 0.81 6.97; Mo -2.23 0.81 6.97; Mo 0.00 4.52 5.91; Mo 0.00 2.07 -7.46; Mo 0.00 6.52 -4.30; Mo 0.00 2.31 7.48; Mo -4.46 -0.90 -6.41; Mo 4.46 -0.90 -6.41; Mo 4.45 -0.67 6.44; Mo -4.46 -0.67 6.44; Mo 0.00 -6.62 4.34; Mo 0.00 -2.90 8.00; Mo 0.00 -3.13 -8.00; Mo -4.46 2.07 -7.47; Mo 4.46 2.07 -7.47; Mo 2.23 -1.40 8.55; Mo -2.23 -1.40 8.55; Mo 2.23 -1.63 -8.51; Mo -2.23 -1.63 -8.51; Mo 2.23 -4.38 7.48; Mo -2.23 -4.38 7.48; Mo 0.00 -0.13 -9.02; Mo 2.23 3.56 -8.00; Mo -2.23 3.56 -8.00; Mo 0.00 0.08 9.06; Mo 0.00 -5.87 6.97; Mo 2.23 3.78 8.00; Mo -2.23 3.78 8.00; Mo 0.00 -6.09 -6.94; Mo 0.00 5.05 -8.51; Mo -2.23 1.34 -9.58; Mo 2.23 1.34 -9.58; Mo 2.23 1.56 9.62; Mo -2.23 1.56 9.62; Mo 0.00 5.28 8.55; Mo 4.46 -0.13 -9.02; Mo -4.46 -0.13 -9.02; Mo 4.46 0.08 9.06; Mo -4.46 0.08 9.06; Mo 0.00 2.82 -10.14; Mo 0.00 3.04 10.11; Mo 0.00 -2.21 10.52; Mo 0.00 -2.42 -10.55; Mo 0.00 -5.13 9.62; Mo 0.00 -5.35 -9.58; Mo 2.23 -3.64 10.11; Mo -2.23 -3.64 10.11; Mo -2.23 -3.87 -10.14; Mo 2.23 -3.87 -10.14; Mo 2.23 -0.85 -11.11; Mo -2.23 -0.85 -11.11; Mo 2.23 -0.60 11.23; Mo -2.23 -0.60 11.23; Mo 0.00 0.88 11.54; Mo -2.23 4.27 -10.55; Mo 2.23 4.27 -10.55; Mo 0.00 0.66 -11.60; Mo 4.46 -2.21 10.52; Mo -4.46 -2.21 10.52; Mo -4.46 0.88 11.54; Mo 4.46 0.88 11.54; Mo -4.46 0.66 -11.60; Mo 4.46 0.66 -11.60; Mo 0.00 5.83 -11.11; Mo 0.00 6.09 11.23; Mo 2.23 2.06 -12.42; Mo -2.23 2.06 -12.42; Mo 0.00 -1.59 12.85; Mo 0.00 -4.62 -12.42; Mo 0.00 3.58 -12.84; Mo -2.23 -3.11 -12.84; Mo 2.23 -3.11 -12.84; Mo 4.46 -1.59 12.85; Mo -4.46 -1.59 12.85"}, "run_times": ["relaxations with the learned potential PET-MAD, which propose the guest's sites, 3 runs (128 to 144 atoms): 66 to 145 s each on 16 vCPUs (AMD EPYC).", "r²SCAN relaxation, 14 runs (128 to 145 atoms): 177 to 740 s each on 8 vCPUs (AMD EPYC, Intel Xeon).", "r²SCAN single point, with a search for lower electronic states, in the DFT code, 8 runs (128 to 144 atoms): 340 to 3,288 s each on 16 vCPUs (AMD EPYC, Intel Xeon).", "r²SCAN single point, with a search for lower electronic states, in the DFT code, 2 runs (128 to 144 atoms): 40 to 61 s each on one H200.", "PBEsol stresses of the perfect crystal, for its lattice, in the DFT code (1 atoms): 5 s on 16 vCPUs (AMD EPYC).", "PBEsol single point, with a search for lower electronic states, in the DFT code, 4 runs (128 to 144 atoms): 22 to 32 s each on one H100.", "PBEsol single point, with a search for lower electronic states, in the DFT code, 3 runs (128 to 144 atoms): 20 to 27 s each on one H200.", "RPBE stresses of the perfect crystal, for its lattice, in the DFT code (1 atoms): 4 s on 16 vCPUs (AMD EPYC).", "RPBE single point, with a search for lower electronic states, in the DFT code, 3 runs (128 to 144 atoms): 21 to 29 s each on one H200.", "RPBE single point, with a search for lower electronic states, in the DFT code, 4 runs (128 to 144 atoms): 17 to 34 s each on one H100.", "r²SCAN relaxation, in which at least one calculation stopped for want of memory: 480 s on 8 vCPUs (AMD EPYC).", "r²SCAN relaxation (144 atoms): 19 s on one H200.", "r²SCAN relaxation, 5 runs (144 atoms): 16 to 19 s each on one H100.", "r²SCAN single point, with a search for lower electronic states, in the DFT code, 3 runs (144 atoms): 67 to 68 s each on one H100."]}